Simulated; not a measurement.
{"formula": "Nb3O7F", "space_group": "Cm", "property": "Raman spectrum", "method": {"name": "harmonic modes at Γ, from force constants, Born charges and Raman tensors by perturbation theory in r²SCAN, with Placzek's formula for a powder's areas at 532 nm and 300 K, off resonance", "program": "The DFT code, with our own scripts for the modes, their symmetries and their areas", "known_error": "In our tests on 40 insulators, half of 110 measured Raman lines were met within 1.4%, and nine in ten within 7%; the line of largest area was the one that is measured strongest in 8 of 10 crystals (whose spectra we took from memory), and no efficiency was set against a measured one."}, "notes": ["Strongest means of largest area. Widths aren't calculated, and a narrow line may stand taller.", "Only a few kinds of bond are examined in naming a mode's motion, so it may also stretch others.", "Stability away from Γ wasn't calculated.", "The remaining notes are on the crystal's structure and ground state.", "The gap in r²SCAN is typically 20 to 30% too narrow, by our tests."], "structure": {"cell": {"a": 10.667, "b": 6.418, "c": 3.943, "beta": 90.16}, "sites": [["Nb", "2a", 0, 0, 0], ["Nb", "2a", 0.3019, 0, 0.1137], ["Nb", "2a", 0.6045, 0, 0.0911], ["O", "2a", 0.302, 0, 0.5639], ["O", "2a", 0.6134, 0, 0.5434], ["O", "2a", 0.9913, 0, 0.5493], ["O", "4b", 0.1569, 0.192, 0.0439], ["O", "4b", 0.4475, 0.1922, 0.0556], ["F", "2a", 0.8024, 0, 0.0476]], "relaxed_in": "r²SCAN", "starting_structure": "a guess, made by putting other elements into another crystal's structure, and relaxing or resizing it with learned potentials"}, "values": {"lines_allowed_by_symmetry": 30, "strongest_line_cm-1": 668, "strongest_line_percent_of_area": 32, "strongest_line_efficiency_1e-9_per_cm_per_sr": 1600, "total_efficiency_1e-9_per_cm_per_sr": 5000, "lines": [{"frequency_cm-1": 103, "symmetry": "A″", "area_percent_of_strongest": 7, "kinetic_energy_and_motion": "O 72%, Nb 16%"}, {"frequency_cm-1": 131, "symmetry": "A′", "area_percent_of_strongest": 1, "kinetic_energy_and_motion": "Nb 78%"}, {"frequency_cm-1": 152, "symmetry": "A′", "area_percent_of_strongest": 35, "kinetic_energy_and_motion": "Nb 90%"}, {"frequency_cm-1": 183, "symmetry": "A′", "area_percent_of_strongest": 1, "kinetic_energy_and_motion": "O 56%, Nb 27%, F 17%"}, {"frequency_cm-1": 193, "symmetry": "A′", "area_percent_of_strongest": 1, "kinetic_energy_and_motion": "F 73%, Nb 16%"}, {"frequency_cm-1": 205, "symmetry": "A′", "area_percent_of_strongest": 3, "kinetic_energy_and_motion": "O 80%, Nb 20%"}, {"frequency_cm-1": 212, "symmetry": "A″", "area_percent_of_strongest": "<1", "kinetic_energy_and_motion": "O 71%, Nb 24%"}, {"frequency_cm-1": 236, "symmetry": "A″", "area_percent_of_strongest": 4, "kinetic_energy_and_motion": "O 81%, Nb 19%"}, {"frequency_cm-1": 243, "symmetry": "A″", "area_percent_of_strongest": 2, "kinetic_energy_and_motion": "Nb 70%, O 26%"}, {"frequency_cm-1": 245, "symmetry": "A′", "area_percent_of_strongest": 3, "kinetic_energy_and_motion": "O 87%"}, {"frequency_cm-1": 259, "symmetry": "A″", "area_percent_of_strongest": 1, "kinetic_energy_and_motion": "O 63%, F 30%"}, {"frequency_cm-1": 262, "symmetry": "A″", "area_percent_of_strongest": "<1", "kinetic_energy_and_motion": "O 79%"}, {"frequency_cm-1": 291, "symmetry": "A′", "area_percent_of_strongest": 9, "kinetic_energy_and_motion": "Nb 53%, O 47%"}, {"frequency_cm-1": 300, "symmetry": "A′", "area_percent_of_strongest": 5, "kinetic_energy_and_motion": "O 71%, Nb 29%"}, {"frequency_cm-1": 307, "symmetry": "A″", "area_percent_of_strongest": "<1", "kinetic_energy_and_motion": "O 93%"}, {"frequency_cm-1": 327, "symmetry": "A′", "area_percent_of_strongest": 4, "kinetic_energy_and_motion": "O 64%, Nb 33%"}, {"frequency_cm-1": 340, "symmetry": "A″", "area_percent_of_strongest": 5, "kinetic_energy_and_motion": "Nb 78%, O 22%"}, {"frequency_cm-1": 345, "symmetry": "A′", "area_percent_of_strongest": 3, "kinetic_energy_and_motion": "O 60%, Nb 32%"}, {"frequency_cm-1": 368, "symmetry": "A′", "area_percent_of_strongest": "<1", "kinetic_energy_and_motion": "F 48%, Nb 38%"}, {"frequency_cm-1": 428, "symmetry": "A″", "area_percent_of_strongest": "<1", "kinetic_energy_and_motion": "O 83%, F 16%; stretches Nb–O"}, {"frequency_cm-1": 454, "symmetry": "A″", "area_percent_of_strongest": 16, "kinetic_energy_and_motion": "O 99%; stretches Nb–O"}, {"frequency_cm-1": 487, "symmetry": "A′", "area_percent_of_strongest": "<1", "kinetic_energy_and_motion": "O 70%, F 22%; stretches Nb–O"}, {"frequency_cm-1": 492, "symmetry": "A″", "area_percent_of_strongest": "<1", "kinetic_energy_and_motion": "O 83%; stretches Nb–O"}, {"frequency_cm-1": 531, "symmetry": "A′", "area_percent_of_strongest": 8, "kinetic_energy_and_motion": "O 100%; stretches Nb–O"}, {"frequency_cm-1": 645, "symmetry": "A′", "area_percent_of_strongest": 40, "kinetic_energy_and_motion": "O 91%; stretches Nb–O"}, {"frequency_cm-1": 668, "symmetry": "A′", "area_percent_of_strongest": 100, "kinetic_energy_and_motion": "O 91%; stretches Nb–O"}, {"frequency_cm-1": 670, "symmetry": "A″", "area_percent_of_strongest": 4, "kinetic_energy_and_motion": "O 100%; stretches Nb–O"}, {"frequency_cm-1": 724, "symmetry": "A′", "area_percent_of_strongest": 42, "kinetic_energy_and_motion": "O 91%; stretches Nb–O"}, {"frequency_cm-1": 732, "symmetry": "A′", "area_percent_of_strongest": 15, "kinetic_energy_and_motion": "O 93%; stretches Nb–O"}, {"frequency_cm-1": 861, "symmetry": "A′", "area_percent_of_strongest": 1, "kinetic_energy_and_motion": "O 100%; stretches Nb–O"}], "optical_modes_by_where_symmetry_allows_them": {"Raman and infrared": "18A′ + 12A″"}, "mean_electronic_permittivity": 5.02}, "ground_state": {"method": "r²SCAN", "program": "dft", "energy_above_hull_meV_per_atom": 1, "magnetic_order": "none"}, "notes_on_the_results": {"notes": ["In the vibration at 668 cm⁻¹, with the largest move of an atom taken as 0.1 Å, the first-order changes of length include −0.02 to +0.11 Å for Nb–O (1.78 to 2.08 Å long, and changing most at 1.78).", "For the three strongest lines, the sites with at least 15% of the kinetic energy are: O3 (81%) in the A′ line at 668 cm⁻¹; O1 (67%) in the A′ line at 724 cm⁻¹; O2 (81%) in the A′ line at 645 cm⁻¹. An element's sites are numbered in the structure's order.", "Polar modes are given at their transverse frequencies, with only the Raman area that is scattered within about 15 cm⁻¹ of those. Their longitudinal and oblique waves scatter at other frequencies, up to 990 cm⁻¹, and are left out of the lines, the total and the shares."]}, "run_times": {"this_property": ["r²SCAN DFPT Γ-point phonons, permittivity and Born charges with their ground state (11 atoms, 72 k-points, further k-points of its own for the field's response): 27 s on 16 vCPUs (AMD EPYC).", "r²SCAN DFPT Raman tensors and χ⁽²⁾ with their ground state (11 atoms, 36 k-points, 200-point k-mesh for the density and further k-points of its own for the field's response): 1.7 min on 16 vCPUs (Intel Xeon).", "Together these used 34 vCPU-minutes."]}}